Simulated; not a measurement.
{"formula": "FrAuPaTe3", "space_group": "Cmcm", "property": "effective masses", "method": {"name": "r²SCAN+rVV10 without spin–orbit coupling or phonons, as the bare bands' conductivity masses, averaged over each edge's carriers at 300 K", "program": "The DFT code and BoltzTraP2 26.3.1"}, "notes": ["A carrier's mass is the harmonic mean over directions.", "The distance to the next band is the least at one k-point, among the states within 0.1 eV of the edge.", "The masses are averaged over magnetic domains.", "Spin–orbit coupling splits a degenerate valence top, and can make the holes' density-of-states mass lighter.", "The moments are held in their order, which a real crystal may have lost at 300 K. Another order, even of nearly the same energy, can halve or double a heavy mass.", "Values are capped at 50 mₑ. A heavier mass is only rough, and the interpolation's noise can make it far too light.", "In reality an actinide's 5f bands are much changed by spin–orbit coupling and by correlation, which are left out, so the figures for any edge that is made of them are only a rough guide.", "The remaining notes are on the crystal's structure and ground state.", "Nearly all the compounds of Fr from which the hull is built are copies of like elements' compounds, so a missing competing phase is likelier than usual.", "Few compounds of Pa have been made, so a missing competing phase is likelier than usual.", "A partly filled 5f shell has several states in r²SCAN, and a calculation can end in one that is up to 0.1 eV per atom above the lowest, with another gap and another ranking of the magnetic orders.", "With moments on an open 5f shell, the gap in r²SCAN+rVV10 was typically one to two thirds of HSE06's in our tests, both without spin–orbit coupling, which may narrow them.", "With spin–orbit coupling a gap in r²SCAN+rVV10 is usually too narrow, so it needn't be nearer the real one than the gap without.", "r²SCAN+rVV10 can choose the wrong magnetic order, or give one to a crystal that really has none."], "caution": "Some of these results are doubtful; see the notes after them.", "structure": {"cell": {"a": 4.449, "b": 17.055, "c": 11.511}, "sites": [["Fr", "4c", 0, 0.2513, 0.25], ["Au", "4c", 0, 0.537, 0.25], ["Pa", "4a", 0, 0, 0], ["Te", "4c", 0, 0.9364, 0.25], ["Te", "8f", 0, 0.3764, 0.548]], "relaxed_in": "r²SCAN+rVV10", "starting_structure": "a guess, made by putting other elements into another crystal's structure, with its cell estimated from like compounds, by learned potentials and a fit to DFT's volumes"}, "values": {"electron_mass_mₑ": 7.6, "electron_masses_by_direction_mₑ": {"along a": 3.0, "along c": 32, "along b": 36}, "electron_density_of_states_mass_mₑ": 11, "effective_density_of_conduction_states_at_300_K_per_cm3": 9.5e+20, "distance_to_the_next_conduction_band_of_its_spin_eV": 0.0, "hole_mass_mₑ": "over 50", "hole_masses_by_direction_mₑ": {"along a": "over 50", "along c": "over 50", "along b": "over 50"}, "hole_density_of_states_mass_mₑ": 23, "effective_density_of_valence_states_at_300_K_per_cm3": 2.7e+21, "distance_to_the_next_valence_band_of_its_spin_eV": 0.0}, "ground_state": {"method": "r²SCAN+rVV10", "program": "dft", "energy_above_hull_meV_per_atom": 0, "magnetic_order": "antiferromagnetic"}, "notes_on_the_results": {"notes": ["Holes: 65 mₑ along a, 120 along c and 1400 along b, with a harmonic mean of 120. Their density-of-states mass, with all bands and valleys, is 22.6 mₑ. Two bands of one spin meet at the edge, to within 5 meV.", "The gap of these bands, 0.78 eV, is well under HSE06's, 1.65, so their edges may be other states than the real ones, or have other shapes.", "The magnetic cell is twice as large as the crystal's primitive cell. That folds the bands, so the next band can be the same one, brought from another wavevector.", "The remaining notes are on the crystal's structure and ground state.", "The ground state's moments on protactinium are the spins alone, without the orbital moments that spin–orbit coupling brings. The real moments on protactinium, and their order, may be quite different, or they may vanish.", "The ground state's band edges weren't searched for again with spin–orbit coupling, so its gap with that may be too wide."], "on_the_method": {"known_error": "We have no test on magnets or on bands as narrow as its electrons' and holes', whose masses depend strongly on the functional, and whose real carriers often hop as small polarons."}}, "run_times": {"this_property": ["r²SCAN+rVV10 single point with band energies, 7 runs (24 atoms, 48 k-points, spin-polarised): from 20 min (bands at 5 k-points) to 41 min (bands at 320 k-points) on 16 vCPUs (Intel Xeon), summing to 3.5 h.", "BoltzTraP2, band interpolation and Boltzmann transport (24 atoms, 22 bands, 394 irreducible k-points): 13 s on 4 vCPUs (AMD EPYC).", "Together these used 56 vCPU-hours."]}}